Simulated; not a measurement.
{"formula": "Ti3Ni7", "space_group": "P-1", "property": "plasma frequency and Fermi velocity", "method": {"name": "r²SCAN", "program": "The DFT code and BoltzTraP2 26.3.1", "known_error": "In our tests on 28 metals, its plasma frequencies missed the measured ones by 13% in the median and were mostly too high, most of all in the magnets Fe and FeSn, at 1.7 and 2.6 times the measured."}, "notes": ["BoltzTraP2 interpolated the bands from 10006 irreducible k-points. The sums over the Fermi surface are at 300 K, without spin–orbit coupling. The plasma frequency is Drude's, unscreened. All electrons are taken to have one mean free path λ, which isn't calculated. Correlations that make electrons heavier are left out."], "values": {"plasma_frequency_eV": 1.99, "rms_fermi_velocity_1e5_m_per_s": 1.6, "resistivity_times_mean_free_path_1e-16_ohm_m2": 21.3, "lowest_plasma_frequency_eV": 1.82, "highest_plasma_frequency_eV": 2.2, "resistivity_times_mean_free_path_along_best_axis_1e-16_ohm_m2": 17.5, "resistivity_times_mean_free_path_along_worst_axis_1e-16_ohm_m2": 25.4}, "structure": {"cell": {"a": 6.218, "b": 6.313, "c": 7.374, "alpha": 103.89, "beta": 104.61, "gamma": 113.17}, "sites": [["Ti", "2i", 0.0024, 0.2276, 0.3621], ["Ti", "2i", 0.3508, 0.4776, 0.1284], ["Ti", "2i", 0.3984, 0.0464, 0.2772], ["Ni", "1a", 0, 0, 0], ["Ni", "1h", 0.5, 0.5, 0.5], ["Ni", "2i", 0.0599, 0.203, 0.77], ["Ni", "2i", 0.1179, 0.6743, 0.9617], ["Ni", "2i", 0.2248, 0.6756, 0.3919], ["Ni", "2i", 0.2663, 0.5666, 0.7069], ["Ni", "2i", 0.3112, 0.128, 0.5859], ["Ni", "2i", 0.3942, 0.113, 0.9397]], "relaxed_in": "r²SCAN", "starting_structure": "a guess, made by putting other elements into another crystal's structure, and relaxing or resizing it with learned potentials"}, "ground_state": {"method": "r²SCAN", "program": "dft", "energy_above_hull_meV_per_atom": 42, "magnetic_order": "none"}, "notes_on_the_results": {"notes": ["The plasma frequency is 2.20 eV at 11° from [110], 1.92 at 10° from the normal to the ab plane and 1.82 at 8° from [1−10], with a root mean square of 1.99. On their own k-mesh, these sums have 0.71 states per eV and atom at the Fermi level.", "The resistivity times λ is 17.5 × 10⁻¹⁶ Ω m² at 15° from [110], 22.4 at 14° from the normal to the ab plane and 25.4 at 16° from [1−10], with a harmonic mean of 21.3."]}, "run_times": {"this_property": ["r²SCAN single point with band energies, 35 runs (20 atoms, 216 k-points): from 30 s to 2.5 min (both of those: bands at 527 k-points) on 16 vCPUs, summing to 58 min.", "BoltzTraP2, band interpolation and Boltzmann transport, 3 runs (20 atoms, 10 bands): from 4 s (170 irreducible k-points) to 9 s (1,238 irreducible k-points) on 4 vCPUs (AMD EPYC), summing to 17 s.", "BoltzTraP2, band interpolation and Boltzmann transport, 2 runs (20 atoms, 10 bands): 24 s (3,529 irreducible k-points) and 3.7 min (10,006 irreducible k-points) on 32 vCPUs (AMD EPYC).", "Together these used 18 vCPU-hours."]}}